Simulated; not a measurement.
{"material": "amorphous Ge₂₈As₂₄Te₄₈", "family": "chalcogenide glasses", "design": {"Ge": 28, "As": 24, "Sb": 0, "Si": 0, "Ga": 0, "chalcogens": {"Te": 100}}, "nominal_atomic_percent": {"Ge": 28, "As": 24, "Te": 48.0}, "method": "One small cell of this glass, which a learned potential quenched from the melt. r²SCAN-D3 in the DFT code relaxed the atoms without spin, in a cell whose volume the potential had set, and HSE06 was run on the result. A gap lies between a cell's highest filled and lowest empty levels at Γ. The gap without tail states leaves about four orbitals per hundred atoms out of each band. The formation energy is from the elements' crystals, with no correction. The quench is many orders of magnitude faster than any real melt's, and the glass has no hydrogen or pores, so a deposited film may be denser or lighter. This composition may crystallise or unmix when it is really melted. In tests r²SCAN-D3 lowered the potential's resting cells by 20 to 75 meV/atom, so the potential's structures are approximate.", "check_against_measurements": "None of these values has been checked against measurements.", "atoms_in_the_cell": {"As": 20, "Ge": 23, "Te": 40}, "shows_crystalline_order": false, "formation_energy_ev_per_atom": 0.078, "r2scan_gap_ev": 0.489, "r2scan_gap_without_tail_states_ev": 1.07, "hse06_gap_ev": 0.65, "hse06_gap_without_tail_states_ev": 1.402, "relaxation": {"converged": true, "steps": 21, "energy_change_ev": -2.654, "largest_force_left_ev_per_angstrom": 0.06}, "structure_from_the_learned_potential": {"cubic_cell_side_angstrom": 13.853, "positions_angstrom": {"As": [[6.038, 12.192, 0.75], [2.918, 12.59, 13.097], [1.286, 0.064, 9.58], [10.134, 4.919, 13.233], [2.13, 7.08, 7.336], [6.735, 7.621, 13.537], [12.78, 4.026, 1.894], [9.612, 11.471, 0.728], [11.771, 4.764, 5.364], [0.552, 5.826, 8.788], [6.431, 8.184, 11.075], [3.237, 5.111, 6.279], [4.5, 0.423, 10.251], [1.921, 6.127, 10.868], [13.62, 3.517, 4.201], [8.729, 6.9, 8.303], [7.457, 0.63, 2.847], [13.517, 10.713, 11.319], [8.507, 8.77, 6.601], [4.434, 10.631, 13.542]], "Ge": [[9.162, 7.148, 13.78], [10.791, 5.008, 3.057], [6.672, 4.763, 2.817], [5.511, 10.452, 11.349], [4.996, 6.602, 5.303], [12.464, 0.695, 6.642], [1.402, 11.381, 0.758], [11.597, 6.032, 11.423], [4.562, 7.398, 9.12], [6.899, 0.585, 10.885], [8.686, 8.581, 10.102], [0.054, 11.959, 4.5], [1.785, 11.922, 11.003], [3.022, 4.081, 10.009], [0.039, 5.281, 12.282], [8.103, 4.066, 12.116], [1.555, 5.173, 4.46], [8.456, 4.117, 9.574], [11.123, 6.547, 7.688], [11.863, 10.669, 7.543], [7.173, 2.218, 6.552], [2.583, 5.345, 2.266], [1.905, 12.923, 7.382]], "Te": [[13.156, 12.764, 1.506], [1.276, 3.19, 8.253], [11.329, 2.101, 12.732], [5.207, 8.724, 6.795], [2.687, 10.797, 2.986], [11.206, 4.22, 9.469], [0.815, 10.595, 6.903], [4.977, 2.866, 3.848], [7.724, 13.734, 5.314], [4.435, 12.947, 2.735], [3.311, 2.921, 1.675], [4.421, 12.764, 6.71], [5.302, 4.751, 8.867], [0.515, 7.41, 5.179], [12.388, 12.846, 12.428], [10.03, 7.445, 2.394], [11.297, 12.483, 5.466], [4.422, 7.168, 2.77], [7.365, 5.533, 5.329], [5.94, 5.177, 13.152], [8.802, 10.657, 8.463], [7.551, 10.429, 1.986], [0.138, 2.653, 12.383], [7.653, 11.99, 11.463], [10.372, 8.819, 12.136], [0.265, 6.159, 1.033], [12.55, 13.692, 9.179], [11.05, 8.681, 5.727], [4.651, 1.484, 7.717], [8.926, 3.23, 2.5], [7.596, 1.702, 13.115], [8.502, 1.424, 8.967], [3.646, 2.323, 11.82], [10.593, 2.583, 6.137], [3.507, 10.509, 9.635], [9.875, 13.747, 2.048], [0.72, 9.255, 13.212], [11.613, 10.303, 1.97], [1.031, 0.577, 5.367], [12.656, 8.026, 9.331]]}}, "structure_relaxed_by_dft": {"cubic_cell_side_angstrom": 13.853, "positions_angstrom": {"As": [[6.053, 12.438, 0.932], [2.957, 12.738, 13.258], [1.483, 0.137, 9.71], [9.937, 5.019, 13.312], [2.075, 6.825, 7.413], [6.637, 7.636, 13.678], [12.821, 3.838, 1.866], [9.543, 11.372, 0.93], [11.347, 4.658, 5.217], [0.469, 5.635, 8.911], [6.347, 8.274, 11.336], [3.052, 4.968, 6.057], [4.698, 0.635, 9.724], [1.866, 5.964, 10.967], [13.469, 3.72, 4.277], [8.914, 6.758, 8.871], [7.485, 0.893, 2.629], [0.037, 10.443, 11.453], [8.328, 8.194, 6.91], [4.462, 10.844, 13.76]], "Ge": [[9.082, 7.249, 13.842], [10.716, 4.953, 2.779], [6.716, 5.198, 2.444], [5.711, 10.623, 11.67], [4.689, 6.596, 5.06], [12.346, 0.645, 6.64], [1.486, 11.516, 1.031], [11.601, 5.886, 11.427], [4.138, 7.78, 8.699], [7.164, 0.464, 10.327], [8.584, 8.628, 10.437], [13.841, 11.688, 4.615], [1.997, 11.915, 11.108], [3.076, 3.991, 10.113], [13.836, 4.936, 12.232], [8.027, 4.397, 11.805], [1.272, 5.48, 4.446], [8.32, 4.282, 9.244], [11.262, 6.442, 8.021], [12.238, 11.01, 8.215], [8.038, 2.177, 6.596], [2.272, 5.481, 2.234], [2.105, 12.984, 7.476]], "Te": [[13.147, 12.649, 1.967], [1.383, 3.006, 8.409], [11.158, 2.052, 12.076], [4.973, 8.845, 6.386], [2.939, 10.974, 3.184], [11.185, 3.786, 9.624], [1.013, 10.593, 7.552], [4.926, 3.375, 3.428], [7.682, 13.808, 5.046], [4.404, 13.311, 2.776], [2.886, 3.063, 1.503], [4.643, 13.089, 6.675], [5.18, 4.869, 8.786], [0.681, 7.838, 5.387], [12.49, 12.559, 12.191], [9.774, 7.607, 2.509], [11.331, 12.165, 5.815], [4.086, 7.331, 2.546], [6.99, 5.307, 5.236], [5.868, 5.198, 13.112], [8.444, 10.371, 8.536], [7.399, 10.595, 2.256], [0.124, 2.357, 12.456], [7.889, 12.093, 11.544], [10.318, 9.006, 12.339], [13.835, 6.087, 0.906], [12.67, 13.571, 9.481], [10.877, 8.212, 6.015], [5.004, 2.01, 7.47], [8.751, 3.324, 1.937], [7.873, 1.846, 12.44], [8.942, 0.388, 8.467], [4.073, 2.242, 11.773], [10.582, 2.123, 5.115], [3.938, 10.698, 9.785], [9.83, 0.03, 1.653], [0.938, 9.302, 13.605], [11.493, 10.066, 2.236], [0.958, 0.326, 5.382], [12.744, 7.948, 9.628]]}}, "run_times": ["a learned potential's quench at 0.5 K/ps in LAMMPS, 4 melts to a run, 4 runs (400 atoms): 6,803 to 7,162 s each on 4 vCPUs (AMD EPYC).", "a learned potential's quench of 6 small cells in LAMMPS (82 atoms): 241 s on 4 vCPUs (AMD EPYC).", "r²SCAN-D3 relaxation, 6 runs (77 to 83 atoms): 127 to 534 s each on 16 vCPUs (AMD EPYC, Intel Xeon).", "r²SCAN-D3 single point, 6 runs (77 to 83 atoms): 11 to 16 s each on 16 vCPUs (AMD EPYC).", "HSE06 single point, 6 runs (77 to 83 atoms): 35 to 48 s each on 16 vCPUs (AMD EPYC, Intel Xeon)."]}